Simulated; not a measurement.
{"material": "amorphous Si₅₃Mg₄₇ oxide", "family": "silicate, aluminate and oxynitride glasses", "design": {"Al": 0, "Mg": 47, "Sr": 0, "La": 0, "Y": 0, "Sc": 0, "Ta": 0, "Ti": 0, "nitrogen": 0}, "nominal_atomic_percent": {"Si": 20.95, "Mg": 18.58, "O": 60.47}, "method": "One small cell of this glass, which a learned potential quenched from the melt. r²SCAN in the DFT code relaxed the atoms without spin, in a cell whose volume the potential had set, and HSE06 was run on the result. A gap lies between a cell's highest filled and lowest empty levels at Γ, so tail and defect states count. The formation energy is from the elements' crystals and O₂ and N₂ molecules, with no correction. The quench is many orders of magnitude faster than any real melt's, and the glass has no hydrogen or pores, so a deposited film may be denser or lighter. This composition may crystallise or unmix when it is really melted.", "check_against_measurements": "None of these values has been checked against measurements.", "atoms_in_the_cell": {"Mg": 15, "O": 49, "Si": 17}, "shows_crystalline_order": false, "formation_energy_ev_per_atom": -2.935, "r2scan_gap_ev": 4.286, "hse06_gap_ev": 5.391, "relaxation": {"converged": true, "steps": 4, "energy_change_ev": -0.082, "largest_force_left_ev_per_angstrom": 0.041}, "structure_from_the_learned_potential": {"cubic_cell_side_angstrom": 10.147, "positions_angstrom": {"Mg": [[0.086, 3.193, 3.844], [2.955, 3.47, 9.219], [3.053, 4.4, 2.168], [2.748, 4.75, 5.809], [5.547, 2.844, 2.027], [9.537, 7.544, 3.322], [7.433, 8.701, 8.511], [4.71, 7.732, 6.587], [9.839, 0.445, 3.05], [5.226, 2.048, 5.686], [0.107, 2.567, 0.194], [6.199, 2.771, 8.683], [9.619, 9.212, 0.257], [9.275, 7.176, 6.062], [8.818, 3.993, 7.088]], "O": [[9.606, 6.444, 1.819], [4.839, 4.11, 9.151], [1.136, 9.74, 9.587], [3.642, 2.453, 2.383], [3.687, 9.771, 6.771], [3.611, 6.494, 8.973], [2.673, 7.961, 3.321], [6.77, 0.559, 5.121], [1.231, 1.576, 3.456], [5.997, 6.307, 0.04], [3.135, 6.854, 5.708], [7.574, 9.834, 10.066], [9.123, 5.001, 9.861], [2.308, 3.844, 4.022], [1.514, 1.27, 6.794], [8.747, 1.913, 3.904], [8.611, 9.213, 4.049], [6.105, 2.673, 3.958], [5.578, 6.016, 7.486], [6.737, 2.254, 0.337], [8.243, 6.559, 4.509], [9.96, 3.766, 1.887], [2.327, 7.419, 0.904], [4.93, 4.758, 1.906], [2.126, 3.759, 7.473], [2.358, 4.835, 0.401], [7.487, 4.801, 1.719], [8.18, 8.798, 6.637], [2.015, 2.034, 10.144], [5.551, 8.81, 8.059], [4.475, 3.854, 6.164], [9.105, 5.869, 7.437], [6.917, 3.785, 7.008], [1.027, 6.467, 8.921], [8.894, 7.696, 9.318], [6.251, 6.913, 2.691], [5.421, 1.375, 7.597], [3.375, 1.377, 4.903], [9.211, 1.105, 1.127], [6.887, 0.774, 2.383], [0.098, 3.401, 5.846], [0.432, 8.922, 2.177], [6.221, 8.168, 5.026], [5.924, 5.577, 5.007], [9.9, 2.744, 8.304], [3.788, 0.297, 9.346], [2.756, 9.959, 1.496], [1.756, 9.286, 5.282], [0.639, 7.041, 4.833]], "Si": [[7.215, 1.536, 3.825], [9.555, 6.295, 8.938], [5.026, 5.708, 9.027], [2.027, 8.592, 1.963], [4.684, 0.019, 8.054], [9.088, 5.026, 1.382], [6.689, 6.76, 4.249], [2.513, 0.38, 5.93], [2.36, 0.437, 0.006], [0.893, 2.754, 7.131], [2.273, 6.314, 9.909], [6.156, 5.723, 1.58], [2.666, 2.245, 3.622], [5.768, 4.757, 6.386], [7.581, 0.966, 0.874], [2.083, 7.729, 4.824], [7.517, 9.242, 5.238]]}}, "structure_relaxed_by_dft": {"cubic_cell_side_angstrom": 10.147, "positions_angstrom": {"Mg": [[0.062, 3.194, 3.854], [2.908, 3.503, 9.225], [3.066, 4.39, 2.172], [2.728, 4.756, 5.823], [5.553, 2.79, 2.052], [9.558, 7.544, 3.296], [7.44, 8.693, 8.505], [4.737, 7.749, 6.552], [9.83, 0.44, 3.057], [5.201, 2.068, 5.686], [0.103, 2.532, 0.211], [6.166, 2.774, 8.688], [9.632, 9.237, 0.251], [9.318, 7.172, 6.05], [8.815, 4.009, 7.155]], "O": [[9.634, 6.41, 1.82], [4.8, 4.112, 9.129], [1.13, 9.769, 9.572], [3.644, 2.443, 2.407], [3.671, 9.763, 6.759], [3.611, 6.519, 8.996], [2.702, 8.001, 3.325], [6.774, 0.539, 5.124], [1.224, 1.57, 3.476], [6.015, 6.263, 0.042], [3.152, 6.88, 5.702], [7.546, 9.838, 10.053], [9.147, 4.99, 9.847], [2.297, 3.847, 4.034], [1.488, 1.278, 6.798], [8.736, 1.903, 3.895], [8.606, 9.197, 4.024], [6.104, 2.674, 3.999], [5.571, 6.029, 7.493], [6.749, 2.257, 0.313], [8.276, 6.55, 4.493], [9.962, 3.732, 1.875], [2.319, 7.444, 0.916], [4.951, 4.711, 1.908], [2.095, 3.763, 7.464], [2.344, 4.858, 0.422], [7.512, 4.762, 1.718], [8.191, 8.77, 6.621], [2.02, 2.042, 10.138], [5.567, 8.838, 8.006], [4.466, 3.88, 6.165], [9.129, 5.886, 7.439], [6.907, 3.787, 7.036], [1.029, 6.484, 8.928], [8.896, 7.697, 9.339], [6.286, 6.871, 2.684], [5.404, 1.388, 7.575], [3.367, 1.399, 4.93], [9.195, 1.073, 1.137], [6.845, 0.833, 2.371], [0.056, 3.414, 5.861], [0.447, 8.927, 2.18], [6.232, 8.137, 5.014], [5.96, 5.554, 5.013], [9.901, 2.735, 8.32], [3.788, 0.311, 9.324], [2.758, 9.989, 1.482], [1.728, 9.292, 5.283], [0.674, 7.025, 4.805]], "Si": [[7.208, 1.526, 3.837], [9.56, 6.3, 8.945], [5.008, 5.708, 9.037], [2.04, 8.627, 1.967], [4.671, 0.026, 8.026], [9.111, 5.005, 1.366], [6.724, 6.738, 4.239], [2.489, 0.386, 5.935], [2.359, 0.448, 10.133], [0.863, 2.76, 7.126], [2.27, 6.336, 9.928], [6.177, 5.674, 1.581], [2.656, 2.247, 3.642], [5.77, 4.758, 6.401], [7.57, 0.963, 0.869], [2.099, 7.751, 4.815], [7.528, 9.226, 5.224]]}}, "run_times": ["a learned potential's quench at 7 K/ps in LAMMPS, 4 melts to a run, 4 runs (400 to 402 atoms): 4,731 to 4,855 s each on 4 vCPUs (AMD EPYC).", "a learned potential's quench of 6 small cells in LAMMPS (81 atoms): 302 s on 4 vCPUs (AMD EPYC).", "r²SCAN relaxation, 6 runs (81 atoms): 20 to 40 s each on 16 vCPUs (AMD EPYC, Intel Xeon).", "r²SCAN single point, 6 runs (81 atoms): 5 to 10 s each on 16 vCPUs (AMD EPYC, Intel Xeon).", "HSE06 single point, 6 runs (81 atoms): 14 to 34 s each on 16 vCPUs (AMD EPYC, Intel Xeon)."]}